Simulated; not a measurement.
{"formula": "Ce6ZnSi2S14", "space_group": "P3", "property": "magnetic ground state among collinear orders", "method": {"name": "r²SCAN", "program": "dft", "known_error": "On compounds of Ce, Yb and the actinides in our tests, it told rightly whether a magnet has a net moment or is an antiferromagnet in 29 of 41, and gave moments to 30 of 43 that have no magnetic order. Its competing phases and elements may have used any of our builds. Put on one zero, their energies agreed within 0.13 meV per atom in nine of ten, but about one magnetic run in fifty ended in another state."}, "notes": ["The moments are spins alone, and a site's is that within a sphere whose radius is about 0.4 of its atom's shortest bond.", "A label such as Ce1 counts that element's sites, in the structure's order.", "r²SCAN leaves the 4f electron of trivalent Ce at the Fermi level, which can make an insulator a metal. A partly filled 4f shell has several states in r²SCAN, and a calculation can end in one that is up to 0.1 eV per atom above the lowest.", "The moment on Ce is the spin alone, without the orbital moment, which opposes the spin and is usually larger."], "caution": "Some of these results are doubtful; see the notes after them.", "values": {"magnetic_order": "ferromagnetic", "kind_of_order_is_decided_in_this_method": false, "net_moment_μB_per_formula_unit": 6.0, "magnetisation_T": 0.13, "site_moments_μB": {"Ce1": 0.99, "Ce2": 0.99}, "list_of_orders": [{"order": "spins opposed in 1/3 of the Ce1–Ce2 pairs at 4.30 Å, 2/3 of the Ce1–Ce1 pairs at 5.55 Å, 2/3 of the Ce2–Ce2 pairs at 5.56 Å and none of the Ce1–Ce2 pairs at 5.57 Å", "energy_meV_per_magnetic_atom": -0.1}, {"order": "parallel spins", "energy_meV_per_magnetic_atom": 0}, {"order": "spins opposed in 1/3 of the Ce1–Ce2 pairs at 4.30 Å, none of the Ce1–Ce1 pairs at 5.55 Å, 2/3 of the Ce2–Ce2 pairs at 5.56 Å and 1/3 of the Ce1–Ce2 pairs at 5.57 Å", "energy_meV_per_magnetic_atom": 0.1}]}, "structure": {"cell": {"a": 10.241, "c": 5.763}, "sites": [["Ce", "3d", 0.1248, 0.3558, 0], ["Ce", "3d", 0.357, 0.2309, 0.4963], ["Zn", "1a", 0, 0, 0.7531], ["Si", "1b", "1/3", "2/3", 0.4163], ["Si", "1c", "2/3", "1/3", 0.909], ["S", "1b", "1/3", "2/3", 0.7801], ["S", "1c", "2/3", "1/3", 0.2734], ["S", "3d", 0.0857, 0.2426, 0.5271], ["S", "3d", 0.1135, 0.5889, 0.276], ["S", "3d", 0.2438, 0.16, 1.0039], ["S", "3d", 0.5251, 0.1132, 0.7702]], "relaxed_in": "r²SCAN", "starting_structure": "a guess, made by putting other elements into another crystal's structure, and relaxing or resizing it with learned potentials"}, "ground_state": {"method": "r²SCAN", "program": "dft", "energy_above_hull_meV_per_atom": 0}, "notes_on_the_results": {"notes": ["By their coarse meshes of k-points, the list's energies can be several meV off.", "The lowest orders that were compared lie within 1 meV per magnetic atom of each other, so in this method the crystal would order only below about 10 K, if at all, unless other pairs of spins couple more strongly.", "The magnetic order is undecided, since the lowest states are too close to rank with confidence. One of them has opposed spins and no net moment, and the values are for another. The pairs that S bridges at over 140° are Ce–S–Ce at 5.55 to 5.76 Å (141 to 156°).", "This is the lowest state found from 17 collinear starts. The list's distances and energies, per Ce, are from rougher runs with fewer k-points, on the structure relaxed from parallel spins. With the full k-points, and relaxed only where that promised a gain, the best other state lies 0.3 meV per Ce higher. The gap depends on the order: in r²SCAN and on the same k-points, another state, with opposed spins and no net moment, has a gap that is 0.05 eV wider. The list leaves out further states, from +0.1 up.", "Beside the open 4f shell of trivalent Ce, the gap in r²SCAN usually opens at the 4f levels, and one of this size was typically a third of HSE06's in our tests."]}}